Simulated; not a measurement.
{"material": "Fm-3m BaSe(100) on I4₁/amd TbPO₄(110)", "family": "junctions of semiconductors and insulators", "design": {"substrate": "TbPO4", "film": "BaSe", "fit": 1}, "method": "One abrupt interface between two stoichiometric slabs in vacuum, at 0 K, with the film strained to the substrate. Indices are on the axes of each space group's standard setting. Each crystal was relaxed beforehand in r²SCAN+rVV10 in VASP. The learned potential PET-MAD ranked its faces and endings, and with D3 chose the arrangement, and but for magnetic metals and some other magnets set the film's thinning and inner displacements and each slab's far face, which DFT holds as they are. r²SCAN+rVV10 in our DFT code (PAW, 480 eV, dipole correction) relaxed up to 6 Å on each side of the interface, and the same atoms of each slab alone, for up to three pairs of endings. The values are those of the pair with the highest work of separation less the cost of its two cuts, which is the potential's less what the bare slabs gain in DFT. Band edges are those of the unstrained bulk crystals in HSE06, plus any spin–orbit shift from r²SCAN in VASP, lined up by the atoms' potentials in each slab's middle, and followed to the interface along any field there.", "check_against_measurements": {"summary": "The valence offsets were compared with published measurements on 103 pairs, whatever face was measured, and the conduction offsets on 40, many of them derived from measured gaps. They were 0.91 and 0.93 eV off (root mean square). Half of the valence offsets were within 0.38 eV, but 19 missed by over 1 eV, and the worst by 3.9 eV. Sorted afterwards, those with a face that is said to be made neutral by a partly filled plane, or with a warning of a field, did no better than predicting no change, and those with a gap of over 6 eV were about 1.2 eV off. The work and the dipole are unchecked. About a fifth of the library was added after this comparison: most of its magnets, ordered alloys and semimetals, every crystal of over 24 atoms, and those with Pr, Nd or a noble gas.", "properties": {"valence offset": {"bar": "missed, with a mean error in a change of 0.92 eV, against a bar of 0.35 and 1.76 for predicting no change", "least_change_taken_as_resolved": "0.95 eV"}, "conduction offset": {"bar": "missed, with a mean error in a change of 0.70 eV, against a bar of 0.35 and 1.42 for predicting no change", "least_change_taken_as_resolved": "0.95 eV"}}}, "known_limit": "Where our DFT code holds a lanthanide's 4f shell in the core, it uses pslibrary's PAW files with an added f projector. That projector was set by agreement with VASP, so a repeat in VASP isn't wholly independent. Our DFT code often warns that a k-mesh, which is shifted off Γ, lacks the crystal's symmetry. For 107 bulk crystals with that warning, the HSE06 gaps were within 0.1 eV of VASP's. Its effect on the slabs is untested.", "warnings": ["The 4f electrons of Tb are held in the core, as for a trivalent atom, by pslibrary's PAW files with an added f projector that was set by agreement with VASP.", "Nothing tests how far the two crystals would react in time, or whether this interface could be grown. Other faces, endings or oxygen contents can give very different values."], "substrate": {"formula": "TbPO4", "space_group": "I4_1/amd", "lattice_lengths_A": [6.882, 6.882, 6.04], "face": "(110)", "cells_in_the_ending": 1, "outer_planes_before_relaxing": "O₂, TbP at 0.9 Å, O₂ at 1.7 Å, O₂ at 2.4 Å", "on_the_relaxed_bare_face": "each element's outermost atom lies at a depth of 0.0 Å for O, 0.8 Å for P and 1.0 Å for Tb", "hse06_gap_eV": 7.91, "r2scan_rvv10_gap_without_spin_orbit_coupling_eV": 6.7, "spin_orbit_coupling_included": true, "bare_ionisation_energy_eV": 8.93, "bare_electron_affinity_eV": 1.03}, "film": {"formula": "BaSe", "space_group": "Fm-3m", "lattice_lengths_A": [6.609, 6.609, 6.609], "face": "(100)", "cells_in_the_ending": 1, "outer_planes_before_relaxing": "BaSe, BaSe at 3.3 Å", "on_the_relaxed_bare_face": "each element's outermost atom lies at a depth of 0.0 Å for Se and 0.0 Å for Ba", "note": "The lattice lengths are the unstrained crystal's, and the bare levels the strained film's.", "hse06_gap_eV": 2.67, "r2scan_rvv10_gap_without_spin_orbit_coupling_eV": 2.31, "spin_orbit_coupling_included": true, "bare_ionisation_energy_eV": 4.79, "bare_electron_affinity_eV": 2.12}, "fit": "4 cells of BaSe(100) on 3 of TbPO₄(110), with [01-1] along [1-10], in 88.2 Å² and 192 atoms; the film is strained by +4.1% and −3.1% in the plane and +0.0% along its normal", "values": {"valence_offset_eV": 3.17, "conduction_offset_eV": -2.07, "work_of_separation_J_per_m2": 0.43, "shortest_distance_across_A": 2.81, "interface_dipole_eV": -0.97, "alignment": "straddling (type I), with the lower conduction edge in BaSe and the higher valence edge in BaSe"}, "standard_errors": {}, "definitions": {"valence_offset_eV": "The film's valence edge less the substrate's.", "conduction_offset_eV": "The film's conduction edge less the substrate's.", "work_of_separation_J_per_m2": "The energy to part the interface into two relaxed slabs, with the film still strained.", "shortest_distance_across_A": "The shortest distance between an atom of the substrate and one of the film.", "interface_dipole_eV": "How far joining raises the film's levels against the substrate's, from where a common vacuum level puts them."}, "search": ["the learned potential PET-MAD, with D3's dispersion, relaxed 32 placings, and has a work of separation of 0.47 J/m² for this one", "TbPO₄ ends, before relaxing and in one cell of its face, in O₂, TbP at 0.9 Å, O₂ at 1.7 Å, O₂ at 2.4 Å", "BaSe ends, before relaxing and in one cell of its face, in BaSe, BaSe at 3.3 Å", "the potential has no spin, and was given Y in place of Tb"], "other_endings": [], "bonding": "shortest distance across 2.81 Å (Ba–O, the film's atom first); contacts within 1.17 times their covalent radii and 0.7 Å of both atoms' shortest: Ba–O 4.5 per nm² at 2.81–2.98 Å, Se–Tb 3.4 per nm² at 3.12–3.47 Å", "structure": {"cell_A": [[-8.27, 5.132, 0.0], [-0.642, -10.264, 0.0], [0.0, 0.0, 51.2]], "symbols": "O O Tb P O O O O Tb P O O O O Tb P O O O O Tb P O O O O Tb P O O O O Tb P O O O O Tb P O O O O Tb P O O O O Tb P O O O O Tb P O O O O Tb P O O O O Tb P O O O O Tb P O O O O Tb P O O O O Tb P O O O O Tb P O O O O Tb P O O O O Tb P O O O O Tb P O O O O Tb P O O O O Tb P O O O O Tb P O O O O Tb P O O O O Tb P O O Ba Se Ba Se Ba Se Ba Se Ba Se Ba Se Ba Se Ba Se Ba Se Ba Se Ba Se Ba Se Ba Se Ba Se Ba Se Ba Se Ba Se Ba Se Ba Se Ba Se Ba Se Ba Se Ba Se Ba Se", "substrate_atoms": 144, "positions_from_the_learned_potential_A": [[-6.94, 1.26, 6.74], [-4.5, -1.27, 6.73], [-0.32, -5.13, 7.73], [-4.46, -2.57, 7.53], [-8.28, 2.29, 8.42], [-3.19, -2.29, 8.43], [-1.94, -4.78, 9.23], [-1.25, -0.35, 9.24], [-1.59, -2.57, 10.05], [-3.19, -5.13, 10.08], [-3.39, -3.87, 10.93], [-8.06, 3.87, 10.92], [-2.65, -1.26, 11.63], [-0.53, -3.87, 11.63], [-4.46, -2.57, 12.49], [-0.32, -5.13, 12.49], [-4.09, -0.36, 13.34], [-7.36, 0.36, 13.34], [-0.36, -2.2, 14.07], [-2.82, -2.93, 14.07], [-3.18, -5.13, 14.92], [-1.59, -2.57, 14.92], [-1.81, -1.3, 15.77], [-1.37, -3.83, 15.77], [-6.78, 1.3, 16.5], [-4.68, -1.3, 16.5], [-0.32, -5.13, 17.36], [-4.46, -2.57, 17.36], [-8.23, 2.2, 18.21], [-3.23, -2.2, 18.21], [-1.96, -4.77, 18.94], [-1.23, -0.36, 18.94], [-1.59, -2.57, 19.79], [-3.18, -5.13, 19.79], [-3.4, -3.87, 20.66], [-8.05, 3.87, 20.65], [-2.65, -1.26, 21.42], [-0.55, -3.87, 21.36], [-4.46, -2.56, 22.21], [-8.59, -0.0, 22.19], [-4.13, -0.37, 23.11], [-7.36, 0.4, 23.04], [-0.34, -2.1, 23.73], [-2.85, -2.94, 23.83], [-3.1, -5.13, 24.56], [-1.54, -2.59, 24.62], [-1.75, -1.36, 25.51], [-1.19, -3.9, 25.29], [-1.86, -9.01, 6.74], [-7.04, 3.86, 6.73], [-2.87, -0.0, 7.73], [-7.0, 2.56, 7.53], [-3.19, -7.98, 8.42], [-5.73, 2.85, 8.43], [-4.49, 0.35, 9.23], [-4.43, -5.48, 9.24], [-4.78, -7.7, 10.05], [-5.73, 0.0, 10.08], [-5.93, 1.27, 10.93], [-2.98, -6.4, 10.92], [-5.84, -6.4, 11.63], [-3.07, 1.26, 11.63], [-7.0, 2.57, 12.49], [-2.86, 0.0, 12.49], [-7.28, -5.49, 13.34], [-1.64, 0.36, 13.34], [-3.55, -7.34, 14.07], [-5.36, 2.2, 14.07], [-5.73, 0.0, 14.92], [-4.13, 2.57, 14.92], [-5.0, -6.44, 15.77], [-3.91, 1.3, 15.77], [-1.69, -8.96, 16.5], [-7.22, 3.83, 16.5], [-2.86, 0.0, 17.36], [-7.0, 2.57, 17.36], [-3.14, -8.06, 18.21], [-5.77, 2.93, 18.21], [-4.5, 0.36, 18.94], [-4.41, -5.49, 18.94], [-4.13, 2.57, 19.79], [-5.73, 0.0, 19.79], [-5.94, 1.26, 20.65], [-2.97, -6.4, 20.65], [-5.81, -6.39, 21.4], [-3.1, 1.26, 21.41], [-6.98, 2.59, 22.19], [-2.88, -0.0, 22.27], [-7.24, -5.51, 23.13], [-1.66, 0.37, 23.14], [-3.49, -7.38, 23.88], [-5.42, 2.25, 23.87], [-5.82, -0.0, 24.58], [-4.78, -7.69, 24.73], [-4.91, -6.36, 25.5], [-4.03, 1.26, 25.52], [-4.4, -3.87, 6.74], [-1.96, -6.4, 6.73], [-6.05, -5.13, 7.73], [-1.91, -7.7, 7.53], [-5.73, -2.85, 8.42], [-0.64, -7.42, 8.43], [-7.67, -4.78, 9.23], [-6.97, -0.35, 9.24], [-7.32, -2.57, 10.05], [-0.64, -10.26, 10.08], [-0.85, -9.0, 10.93], [-5.52, -1.27, 10.92], [-8.38, -1.26, 11.63], [-6.26, -3.87, 11.63], [-1.91, -7.7, 12.49], [-6.05, -5.13, 12.49], [-1.55, -5.49, 13.34], [-4.82, -4.77, 13.34], [-6.09, -2.2, 14.07], [-8.55, -2.93, 14.07], [-0.0, 0.0, 14.92], [-7.32, -2.57, 14.92], [-7.54, -1.3, 15.77], [-7.1, -3.83, 15.77], [-4.24, -3.83, 16.5], [-2.13, -6.44, 16.5], [-6.05, -5.13, 17.36], [-1.91, -7.7, 17.36], [-5.68, -2.93, 18.21], [-0.69, -7.34, 18.21], [-7.68, -4.77, 18.94], [-6.95, -0.36, 18.94], [-7.32, -2.57, 19.79], [0.0, 0.0, 19.79], [-0.86, -9.01, 20.65], [-5.51, -1.26, 20.66], [-8.35, -1.27, 21.37], [-6.27, -3.87, 21.42], [-1.93, -7.72, 22.19], [-6.03, -5.13, 22.26], [-1.55, -5.53, 23.03], [-4.78, -4.75, 23.09], [-6.07, -2.17, 23.82], [-8.56, -3.04, 23.72], [-8.9, -5.14, 24.65], [-7.37, -2.55, 24.62], [-7.75, -1.25, 25.3], [-7.13, -3.78, 25.5], [-6.47, -1.22, 44.45], [-3.21, -0.58, 44.47], [-3.2, -0.57, 41.23], [-6.47, -1.22, 41.23], [-6.47, -1.22, 37.92], [-3.21, -0.58, 37.92], [-3.21, -0.58, 34.61], [-6.47, -1.22, 34.61], [-6.38, -1.21, 31.25], [-3.16, -0.59, 31.32], [-3.15, -0.46, 27.81], [-6.27, -1.04, 27.98], [-2.33, -3.78, 44.45], [-7.34, 1.99, 44.47], [-7.34, 1.99, 41.23], [-2.33, -3.78, 41.23], [-2.33, -3.78, 37.92], [-7.34, 1.99, 37.92], [-7.34, 1.99, 34.61], [-2.33, -3.78, 34.61], [-2.43, -3.79, 31.26], [-7.41, 1.99, 31.33], [-7.37, 1.97, 28.15], [-2.54, -3.94, 28.04], [-8.86, -5.07, 44.45], [-5.6, -4.43, 44.47], [-5.59, -4.42, 41.23], [-8.86, -5.07, 41.23], [-8.86, -5.07, 37.92], [-5.6, -4.43, 37.92], [-5.6, -4.43, 34.61], [-8.86, -5.07, 34.61], [-8.87, -5.07, 31.27], [-5.66, -4.41, 31.32], [-5.66, -4.54, 27.82], [-8.87, -5.08, 27.88], [-4.72, -7.63, 44.45], [-1.46, -6.99, 44.47], [-1.46, -6.99, 41.23], [-4.72, -7.63, 41.23], [-4.72, -7.63, 37.92], [-1.46, -6.99, 37.92], [-1.46, -6.99, 34.61], [-4.72, -7.63, 34.61], [-4.71, -7.63, 31.41], [-1.38, -6.99, 31.33], [-1.41, -6.95, 28.12], [-4.68, -7.61, 28.41]], "relaxed_positions_A": [[-6.94, 1.26, 6.74], [-4.5, -1.27, 6.73], [-0.32, -5.13, 7.73], [-4.46, -2.57, 7.53], [-8.28, 2.29, 8.42], [-3.19, -2.29, 8.43], [-1.94, -4.78, 9.23], [-1.25, -0.35, 9.24], [-1.59, -2.57, 10.05], [-3.19, -5.13, 10.08], [-3.39, -3.87, 10.93], [-8.06, 3.87, 10.92], [-2.65, -1.26, 11.63], [-0.53, -3.87, 11.63], [-4.46, -2.57, 12.49], [-0.32, -5.13, 12.49], [-4.09, -0.36, 13.34], [-7.36, 0.36, 13.34], [-0.36, -2.2, 14.07], [-2.82, -2.93, 14.07], [-3.18, -5.13, 14.92], [-1.59, -2.57, 14.92], [-1.81, -1.3, 15.77], [-1.37, -3.83, 15.77], [-6.78, 1.3, 16.5], [-4.68, -1.3, 16.5], [-0.32, -5.13, 17.36], [-4.46, -2.57, 17.36], [-8.23, 2.2, 18.21], [-3.23, -2.2, 18.21], [-1.96, -4.77, 18.94], [-1.23, -0.36, 18.94], [-1.59, -2.57, 19.79], [-3.18, -5.13, 19.79], [-3.4, -3.87, 20.64], [-8.04, 3.87, 20.64], [-2.65, -1.26, 21.42], [-0.55, -3.87, 21.37], [-4.46, -2.56, 22.24], [-8.59, -0.0, 22.21], [-4.14, -0.37, 23.11], [-7.36, 0.39, 23.06], [-0.34, -2.09, 23.72], [-2.84, -2.94, 23.85], [-3.09, -5.11, 24.64], [-1.52, -2.58, 24.63], [-1.74, -1.36, 25.52], [-1.12, -3.89, 25.28], [-1.86, -9.01, 6.74], [-7.04, 3.86, 6.73], [-2.87, -0.0, 7.73], [-7.0, 2.56, 7.53], [-3.19, -7.98, 8.42], [-5.73, 2.85, 8.43], [-4.49, 0.35, 9.23], [-4.43, -5.48, 9.24], [-4.78, -7.7, 10.05], [-5.73, 0.0, 10.08], [-5.93, 1.27, 10.93], [-2.98, -6.4, 10.92], [-5.84, -6.4, 11.63], [-3.07, 1.26, 11.63], [-7.0, 2.57, 12.49], [-2.86, 0.0, 12.49], [-7.28, -5.49, 13.34], [-1.64, 0.36, 13.34], [-3.55, -7.34, 14.07], [-5.36, 2.2, 14.07], [-5.73, 0.0, 14.92], [-4.13, 2.57, 14.92], [-5.0, -6.44, 15.77], [-3.91, 1.3, 15.77], [-1.69, -8.96, 16.5], [-7.22, 3.83, 16.5], [-2.86, 0.0, 17.36], [-7.0, 2.57, 17.36], [-3.14, -8.06, 18.21], [-5.77, 2.93, 18.21], [-4.5, 0.36, 18.94], [-4.41, -5.49, 18.94], [-4.13, 2.57, 19.79], [-5.73, 0.0, 19.79], [-5.95, 1.27, 20.63], [-2.96, -6.4, 20.63], [-5.79, -6.39, 21.41], [-3.12, 1.26, 21.41], [-6.97, 2.58, 22.22], [-2.9, -0.0, 22.28], [-7.23, -5.51, 23.13], [-1.68, 0.37, 23.14], [-3.49, -7.38, 23.91], [-5.43, 2.25, 23.91], [-5.83, -0.02, 24.67], [-4.78, -7.69, 24.76], [-4.92, -6.36, 25.51], [-4.01, 1.25, 25.53], [-4.4, -3.87, 6.74], [-1.96, -6.4, 6.73], [-6.05, -5.13, 7.73], [-1.91, -7.7, 7.53], [-5.73, -2.85, 8.42], [-0.64, -7.42, 8.43], [-7.67, -4.78, 9.23], [-6.97, -0.35, 9.24], [-7.32, -2.57, 10.05], [-0.64, -10.26, 10.08], [-0.85, -9.0, 10.93], [-5.52, -1.27, 10.92], [-8.38, -1.26, 11.63], [-6.26, -3.87, 11.63], [-1.91, -7.7, 12.49], [-6.05, -5.13, 12.49], [-1.55, -5.49, 13.34], [-4.82, -4.77, 13.34], [-6.09, -2.2, 14.07], [-8.55, -2.93, 14.07], [0.0, 0.0, 14.92], [-7.32, -2.57, 14.92], [-7.54, -1.3, 15.77], [-7.1, -3.83, 15.77], [-4.24, -3.83, 16.5], [-2.13, -6.44, 16.5], [-6.05, -5.13, 17.36], [-1.91, -7.7, 17.36], [-5.68, -2.93, 18.21], [-0.69, -7.34, 18.21], [-7.68, -4.77, 18.94], [-6.95, -0.36, 18.94], [-7.32, -2.57, 19.79], [0.0, 0.0, 19.79], [-0.87, -9.0, 20.64], [-5.51, -1.26, 20.64], [-8.35, -1.27, 21.37], [-6.26, -3.87, 21.41], [-1.94, -7.72, 22.22], [-6.02, -5.13, 22.27], [-1.56, -5.53, 23.05], [-4.77, -4.75, 23.1], [-6.08, -2.17, 23.84], [-8.57, -3.05, 23.72], [-8.9, -5.13, 24.69], [-7.39, -2.55, 24.62], [-7.8, -1.26, 25.3], [-7.13, -3.78, 25.5], [-6.47, -1.22, 44.38], [-3.21, -0.58, 44.41], [-3.21, -0.58, 41.16], [-6.47, -1.22, 41.16], [-6.47, -1.22, 37.85], [-3.21, -0.58, 37.85], [-3.21, -0.58, 34.55], [-6.47, -1.22, 34.55], [-6.38, -1.21, 31.2], [-3.15, -0.61, 31.23], [-3.15, -0.46, 27.79], [-6.24, -1.01, 27.84], [-2.33, -3.79, 44.38], [-7.34, 1.98, 44.41], [-7.34, 1.99, 41.16], [-2.34, -3.79, 41.16], [-2.34, -3.79, 37.85], [-7.34, 1.98, 37.85], [-7.34, 1.98, 34.55], [-2.34, -3.79, 34.55], [-2.43, -3.81, 31.2], [-7.42, 1.98, 31.23], [-7.41, 1.98, 28.06], [-2.59, -4.0, 27.89], [-8.86, -5.07, 44.38], [-5.6, -4.43, 44.41], [-5.59, -4.43, 41.16], [-8.86, -5.07, 41.16], [-8.86, -5.07, 37.85], [-5.6, -4.43, 37.85], [-5.6, -4.43, 34.55], [-8.86, -5.07, 34.55], [-8.87, -5.07, 31.25], [-5.67, -4.41, 31.22], [-5.67, -4.58, 27.79], [-8.88, -5.09, 27.8], [-4.72, -7.64, 44.38], [-1.46, -7.0, 44.41], [-1.46, -7.0, 41.16], [-4.72, -7.64, 41.16], [-4.72, -7.64, 37.85], [-1.46, -7.0, 37.85], [-1.46, -7.0, 34.55], [-4.72, -7.64, 34.55], [-4.72, -7.64, 31.35], [-1.38, -6.99, 31.23], [-1.38, -6.98, 28.03], [-4.69, -7.64, 28.35]], "largest_force_eV_per_A": 0.04}, "run_times": ["structure search with the learned potential PET-MAD and D3 (192 atoms): 622 s on 16 vCPUs (AMD EPYC).", "r²SCAN+rVV10 potentials and edges of a bulk crystal in our DFT code, 2 runs (2 to 12 atoms): 5 to 7 s each on 16 vCPUs (AMD EPYC, Intel Xeon).", "HSE06 band edges of a bulk crystal in our DFT code (12 atoms): 36 s on 16 vCPUs (AMD EPYC).", "HSE06 band edges of a bulk crystal in our DFT code (2 atoms): 6 s on 16 vCPUs (AMD EPYC).", "r²SCAN+rVV10 relaxation of a slab in our DFT code, 3 runs (48 to 192 atoms): 36 to 636 s each on 16 vCPUs (Intel Xeon).", "r²SCAN+rVV10 single point of a slab in our DFT code (192 atoms): 308 s on 60 vCPUs (Intel Xeon).", "r²SCAN+rVV10 single point of a slab in our DFT code, 2 runs (48 to 144 atoms): 72 to 193 s each on 16 vCPUs (Intel Xeon)."]}